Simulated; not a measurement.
{"formula": "BeIn2Br4", "space_group": "P2_1/m", "property": "Bader charges", "method": {"name": "r²SCAN+rVV10, with Bader's analysis of the density", "program": "our DFT code", "known_error": "In our tests on over 100 crystals, our DFT code's and VASP's mean charges of an element differed by 0.01 e in the median, and by about 0.3 e at most, in perchlorates, where our DFT code's match a calculation with all the electrons."}, "notes": ["A Bader charge is not an oxidation state: in a salt it's usually smaller, and in an alloy it also counts how the atoms share the space.", "Our own script averages the atoms' charges, and gives any maximum of the density on a bond between two like atoms of a non-metal or metalloid to those atoms.", "The remaining notes are on the crystal's structure and ground state.", "The gap of a halide in r²SCAN+rVV10 is typically 25 to 35% too narrow, by our tests."], "structure": {"cell": {"a": 6.686, "b": 7.037, "c": 9.366, "beta": 110.11}, "sites": [["Be", "2e", 0.1835, 0.25, 0.2757], ["In", "2e", 0.6989, 0.25, 0.9115], ["In", "2e", 0.7932, 0.25, 0.4662], ["Br", "2e", 0.3447, 0.25, 0.5245], ["Br", "2e", 0.4126, 0.25, 0.1571], ["Br", "4f", 0.0251, 0.5024, 0.7921]], "relaxed_in": "r²SCAN+rVV10", "starting_structure": "a guess, made by putting other elements into another crystal's structure, and relaxing or resizing it with learned potentials"}, "values": {"mean_charges_e": {"Be": 1.68, "In": 0.76, "Br": -0.8}, "mean_basin_volumes_Å3": {"Be": 2.1, "In": 30.3, "Br": 36.0}}, "ground_state": {"method": "r²SCAN+rVV10", "program": "our DFT code", "energy_above_hull_meV_per_atom": 0, "magnetic_order": "none"}, "notes_on_the_results": {"notes": ["The remaining notes are on the crystal's structure and ground state.", "The crystal's relaxation began in space group P2_1 with 14 atoms in the primitive cell, and ended within 0.03 Å of the higher symmetry of space group P2_1/m."]}, "run_times": {"this_property": ["Our DFT code, r²SCAN+rVV10 single point with Bader charges (14 atoms, 96 k-points): 20 s on 16 vCPUs (Intel Xeon)."]}}